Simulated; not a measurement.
{"formula": "Pd5AlSe", "space_group": "P4/mmm", "property": "orbital make-up of the electronic states", "method": {"name": "r²SCAN, with Löwdin's projections of the states", "program": "our DFT code", "known_error": "In our tests on 61 crystals, our DFT code and VASP agreed within 0.05 eV on a centre and 1 point on a share nine times in ten, but another choice of orbitals often changes a share by 10 to 60% of itself, and typically moves a centre by 0.1 eV, or by 0.3 for an early metal's d and 0.7 for a metal's p."}, "notes": ["Our DFT code projects the states on free atoms' orbitals, made orthogonal by Löwdin's method, and our own script averages over energy, so counts and shares are approximate.", "A shell's centre is the mean energy of the middle 80% of its filled states, over all its element's atoms, and its marks are the means around their 10% and 90% points. Its count includes its share of the bonds, so a formally empty shell has one too.", "Energies are from the Fermi level, and states are counted down to −12 eV, or −17 for Al 3p and Se 4p. A shell may have gaps between its marks, so its centre is a mean and needn't be a level. Weight in a distant band can pull a mark far out, and the centre too.", "Densities of states are of both spins, and are converged to about 5%, except beside narrow peaks and in dips. Those at the Fermi level are averaged over about 0.1 eV, so beside a steep edge they take in its tail.", "The rest of the states lies in shells that aren't named, such as most elements' outer s, or in no orbital, as between the atoms. Most metals' empty p shells aren't projected on, so their neighbours' counts and shares take in part of that weight.", "These states are calculated without spin–orbit coupling, which would split Se 4p."], "structure": {"cell": {"a": 3.983, "c": 6.949}, "sites": [["Pd", "1a", 0, 0, 0], ["Pd", "4i", 0, 0.5, 0.2647], ["Al", "1c", 0.5, 0.5, 0], ["Se", "1b", 0, 0, 0.5]], "relaxed_in": "r²SCAN", "starting_structure": "a guess, made by putting other elements into another crystal's structure, and relaxing or resizing it with learned potentials"}, "values": {"filled_shells": {"Pd 4d": {"electrons_per_atom": 9.3, "centre_eV": -3.25, "lower_mark_eV": -5.4, "upper_mark_eV": -1.5}, "Al 3p": {"electrons_per_atom": 1.9, "centre_eV": -4.3, "lower_mark_eV": -6.2, "upper_mark_eV": -1.6}, "Se 4p": {"electrons_per_atom": 4.3, "centre_eV": -5.43, "lower_mark_eV": -7.1, "upper_mark_eV": -1.2}}, "states_at_the_fermi_level_per_eV_per_atom": 0.52, "mean_states_per_eV_per_atom_in_ranges_from_the_fermi_level": {"−1.5 to 0 eV": 0.57, "−0.3 to 0 eV": 0.31, "0 to 0.3 eV": 0.55, "0 to 1.5 eV": 0.41}, "shares_at_the_fermi_level_percent": {"Pd 4d": 60, "Se 4p": 19, "Al 3p": 8, "the rest": 14}, "states_at_the_fermi_level_per_eV_per_atom_of_its_element": {"Pd 4d": 0.44, "Al 3p": 0.27, "Se 4p": 0.68}}, "ground_state": {"method": "r²SCAN", "program": "our DFT code", "energy_above_hull_meV_per_atom": 14, "magnetic_order": "none"}, "notes_on_the_results": {"notes": ["Within 1.5 eV of the Fermi level the density of states, per eV and atom and averaged over about 0.1 eV, is highest (1.15) at −1.35 eV. Within 1.5 eV of the Fermi level it is lowest (0.17) at −0.50 eV."]}, "run_times": {"this_property": ["Our DFT code, r²SCAN single point with density of states (7 atoms, 405 k-points, 2,890-point k-mesh for the density of states): 41 s on 4 vCPUs (AMD EPYC)."]}}